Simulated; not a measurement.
{"formula": "GdBiO4", "space_group": "P2_1/c", "property": "surface energy and band edges", "of": {"face": "(0 0 1)", "terminations": ["half a plane of O, with GdO at 0.31 Å beneath it as cut", "half a plane of O, with O at 1.12 Å beneath it as cut"]}, "method": {"name": "r²SCAN on a slab", "program": "dft"}, "notes": ["The cut leaves half of one plane on each side, and a face that ends in a whole plane can have very different values.", "The cut breaks 10.5 Gd–O (2.29 to 2.56 Å) and 4.7 Bi–O (2.09 to 2.14 Å) bonds per nm², for the two new faces together.", "The slab's two sides differ, so its energy and stress are their means, and any pair of numbers is in the order of the terminations.", "The slab is bare and stoichiometric. A learned potential (PET-OMat, with Tb for Gd) chose its cut.", "The values leave out spin–orbit coupling.", "The remaining notes are on the crystal's structure and ground state.", "The gap in r²SCAN is typically 20 to 30% too narrow, by our tests.", "r²SCAN can choose the wrong magnetic order, or give one to a crystal that really has none."], "caution": "Some of these results are doubtful; see the notes after them.", "values": {"mean_surface_energy_J_per_m2": null, "ionisation_energy_eV": null, "electron_affinity_eV": null}, "structure": {"cell": {"a": 7.776, "b": 5.505, "c": 7.778, "beta": 96.8}, "sites": [["Gd", "4e", 0.1356, 0.2311, 0.3881], ["Bi", "4e", 0.3392, 0.7276, 0.182], ["O", "4e", 0.1109, 0.5083, 0.1664], ["O", "4e", 0.1625, 0.0006, 0.115], ["O", "4e", 0.3301, 0.6007, 0.9272], ["O", "4e", 0.4214, 0.0987, 0.8188]], "relaxed_in": "r²SCAN", "starting_structure": "a guess, made by putting other elements into another crystal's structure, and relaxing or resizing it with learned potentials", "slab": {"atoms": 144, "thickness_A": 23.2, "surface_cell": {"a": 5.5, "b": 15.55, "gamma": 90.0}}}, "ground_state": {"method": "r²SCAN", "program": "dft", "energy_above_hull_meV_per_atom": 0, "magnetic_order": "antiferromagnetic", "kind_of_order_is_decided_in_this_method": false}, "notes_on_the_results": {"notes": ["As cut, the slab has an electric field inside, from a polar cut or from charge that passes between its sides, and it wasn't relaxed. Another termination of this face needn't have one. Such a field tilts a slab's levels, and makes its energy depend on its thickness. So its figures are unreliable, and none is given as a value.", "The remaining notes are on the crystal's structure and ground state.", "An estimate puts this formula's other structure higher. It rests on a stored DFT result in the DFT code's r²SCAN+rVV10, shifted by a fit to the scale of the DFT code's r²SCAN. Only the shift depends on a structure that a learned potential relaxed.", "The magnetic order is undecided, since the lowest states are too close to rank with confidence."], "on_the_method": {"known_error": "None applies, since it gives no value."}}, "run_times": {"this_property": ["The learned potential PET-OMat, first guess at the structure, which DFT may not use (24 atoms): 10 s on 4 vCPUs (AMD EPYC).", "The learned potential PET-OMat, screening and relaxations of candidate slabs, 4 runs (at most 96 atoms): from 93 s (1 face) to 11 min (13 faces) on 16 vCPUs, summing to 18 min.", "r²SCAN relaxation in a fixed cell, 6 runs (spin-polarised, cell with vacuum): from 68 s (48 atoms, 9 k-points, 5 steps) to 10 min (144 atoms, 6 k-points, 8 steps) on 16 vCPUs (AMD EPYC), summing to 30 min.", "r²SCAN single point, 19 runs (spin-polarised): from 20 s (24 atoms, 48 k-points) to 16 min (72 atoms, 70 k-points, cell with vacuum) on 16 vCPUs (AMD EPYC), summing to 65 min.", "r²SCAN single point (144 atoms, 40 k-points, spin-polarised, cell with vacuum): 31 min on 32 vCPUs (Intel Xeon).", "r²SCAN single point with band energies, 3 runs (spin-polarised, cell with vacuum): from 4.6 min (72 atoms, 18 k-points, bands at 22 k-points) to 16 min (144 atoms, 12 k-points, bands at 17 k-points) on 16 vCPUs (AMD EPYC), summing to 27 min.", "r²SCAN single point with band energies (24 atoms, 24 k-points, bands at 1 k-point, spin-polarised): 37 s on 4 vCPUs (AMD EPYC).", "HSE06 single point with band energies (24 atoms, 24 k-points, bands at 1 k-point, spin-polarised): 64 s on 16 vCPUs (AMD EPYC).", "HSE06 single point (96 atoms, 6 k-points, spin-polarised, cell with vacuum): 9.6 min on 32 vCPUs (AMD EPYC).", "HSE06 single point, 2 runs (48 atoms, spin-polarised, cell with vacuum): 3.8 min (9 k-points) and 5.2 min (6 k-points) on 16 vCPUs (AMD EPYC).", "Together these used 62 vCPU-hours.", "These runs were for 5 cuts of its faces together."]}}